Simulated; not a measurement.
{"formula": "BiMgO(PO4)", "space_group": "P2_1/c", "property": "band gap", "method": {"name": "HSE06, without phonons or spin–orbit coupling, but for the values that name the coupling", "program": "dft", "known_error": "In our tests on 56 compounds of Tl, Pb or Bi, HSE06 without spin–orbit coupling missed the measured gap by 0.5 eV on average, and was usually too wide."}, "notes": ["HSE06's band edges were sought on its k-mesh, at points where the ground state's bands lie at or near their edges, and where its own levels pointed to a narrower gap. So a place that symmetry doesn't fix is usually taken from those bands, and is only rough.", "The change that spin–orbit coupling makes to the gap is from HSE06 made self-consistent with it.", "In our tests on 16 gaps under 4 eV, HSE06 with the coupling was 0.2 eV narrower than measured on average, and it can be 1 eV narrower in an ionic crystal.", "Coordinates of k are in the reciprocal axes of the conventional cell."], "structure": {"cell": {"a": 5.245, "b": 11.228, "c": 7.515, "beta": 113.67}, "sites": [["Bi", "4e", 0.0754, 0.0977, 0.1897], ["Mg", "4e", 0.4426, 0.084, 0.8141], ["P", "4e", 0.199, 0.6515, 0.9781], ["O", "4e", 0.1185, 0.1711, 0.6142], ["O", "4e", 0.2389, 0.025, 0.9846], ["O", "4e", 0.28, 0.5793, 0.1669], ["O", "4e", 0.2958, 0.5827, 0.838], ["O", "4e", 0.3304, 0.7233, 0.5178]], "relaxed_in": "r²SCAN", "starting_structure": "a guess, made by putting other elements into another crystal's structure, and relaxing or resizing it with learned potentials"}, "values": {"band_gap_eV": 5.36, "gap_type": "indirect", "valence_top_at": "near k = (0.54, 0, −0.17)", "conduction_bottom_at": "Γ", "least_direct_gap_eV": 5.48, "least_direct_gap_at": "near k = (0.4, 0, −0.41)", "band_gap_with_spin_orbit_eV": 4.78, "least_direct_gap_with_spin_orbit_eV": 4.83}, "ground_state": {"method": "r²SCAN", "program": "dft", "energy_above_hull_meV_per_atom": 0, "band_gap_eV": 4.54, "band_gap_with_spin_orbit_eV": 3.96, "magnetic_order": "none"}, "run_times": {"this_property": ["HSE06 single point with band energies, 2 runs (32 atoms, 12 k-points): 32 s (bands at 3 k-points) and 50 s (bands at 11 k-points) on 16 vCPUs (AMD EPYC).", "HSE06+SOC single point with band energies (32 atoms, 12 k-points, bands at 3 k-points): 2.3 min on 32 vCPUs (AMD EPYC).", "Together these used 94 vCPU-minutes."]}}